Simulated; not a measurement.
{"property": "how strain changes a point defect's energies", "host": "β-Si3N4", "formula": "Si3N4", "defect": "B on a site of Si paired with an interstitial O", "symbol": "B_Si–O_i", "method": "Plane-wave PAW DFT, in a supercell of 168 sites with one k-point away from Γ, Gaussian smearing of 0.01 eV and no symmetry, at 0 K and without vibrations, dispersion or spin–orbit coupling. Each charge starts from its own lowest site, structure and spin, which a search of many sites, rebonded shapes and random moves had found in r²SCAN and HSE06, without strain and with an older build. HSE06 relaxed the atoms to 0.005 eV/Å without strain, and to 0.01 at each strain of the series. DD-r²SCAN and r²SCAN each moved the atoms again, without strain. Each method has its own lattice and elastic constants, and its cutoff's middle is 510 eV in HSE06, 570 eV in DD-r²SCAN and 570 eV in r²SCAN. DD-r²SCAN is a dielectric-dependent global hybrid on r²SCAN, whose 24.8% of exact exchange is the inverse of r²SCAN's optical permittivity. Each relaxed cell was searched for lower electronic states. A strained one starts from the unstrained structure and magnetic order, so another form may come lower under strain. Dipoles come from the stress less the perfect supercell's, averaged over the defect's own symmetry. Charged formation energies have Kumagai and Oba's correction, with r²SCAN's static permittivity and its slope in the strain. Their dipoles take the band edge's own slope, in place of the program's estimated offset.", "known_error": "Against measurements, and as a share of their mean size, HSE06 missed the volumes of 12 dopants in Si, Ge, GaAs and diamond by 20% on average, the pressure shifts of 16 levels in Si, Ge, GaAs and InP by 19%, and the traceless dipoles of 6 defects in Si and diamond by 26%, with every clear sign right. Most of those levels' shifts are largely the band's own. No other host was checked, and so no oxide or nitride.", "definitions": "Strain and stress are positive in tension. The conventional cell's a lies along x and its b in the plane of x and y, and tensors are listed as xx, yy, zz, yz, xz and xy. The elastic dipole is minus the formation energy's slope in the strain, with the atoms' chemical potentials fixed. The relaxation volume is that energy's slope in the pressure, where 1 Å³ is 6.24 meV/GPa. It's the crystal's change of volume at a fixed number of sites. An atom's listed neighbours are only its nearest, and may leave out bonds that are over about a tenth longer. A charged defect's values depend on where its electrons go, and have the Fermi level tied to the valence band's top unless they name the conduction band. Where a strain splits either edge, dipoles and slopes take its mean, while the series takes the highest valence state and the lowest conduction one. Under biaxial strain the crystal is a film on the named plane with a free face, and under uniaxial stress a bar along the named direction with free sides, both by linear elasticity. Slopes are for the printed orientation under each equivalent plane or direction. The series takes at each sign the one that lowers the energy most, as if the defect could turn. The values hold only for the printed form and its copies under the host's symmetry. Any form on an unlike site or along an unlike bond wasn't strained, though it can lie close in energy and have slopes of the other sign.", "notes": ["By the search it can also take the charge -3, 0 and +1, at which it wasn't strained."], "host_crystal": {"space_group": "P6_3/m", "a_b_c_Å": {"HSE06": [7.598, 7.598, 2.903], "DD-r²SCAN": [7.566, 7.566, 2.892], "r²SCAN": [7.605, 7.605, 2.906]}, "volume_per_atom_Å3": {"HSE06": 10.36, "DD-r²SCAN": 10.24, "r²SCAN": 10.4}, "bulk_modulus_GPa": {"HSE06": 257, "DD-r²SCAN": 269, "r²SCAN": 254}, "elastic_constants_in_HSE06_GPa": {"C11": 439, "C12": 199, "C13": 116, "C33": 571, "C44": 109, "C66": 120}, "band_gap_eV": {"HSE06": 5.78, "DD-r²SCAN": 7.01, "r²SCAN": 4.99}, "gap_under_pressure_meV_per_GPa": {"HSE06": 13.8, "DD-r²SCAN": 14.1, "r²SCAN": 14.4}, "dipole_to_add_per_unit_charge_for_the_conduction_band_in_HSE06_eV": [-4.3, -4.3, 21.1, 0.0, 0.0, 0.0]}, "states": [{"charge": -1, "net_spin_μB": 0, "structure_in_HSE06": {"point_group_within_0.1_Å": "1", "in_words": "One O lies between the sites, with 1 N at 1.49 Å and 1 Si at 1.76 Å. One B has 4 N at 1.56 to 1.64 Å, and lies on a site of Si, which in the perfect crystal has 4 neighbours at a mean 1.73 Å.", "nearest_atoms_Å": ["B 0.73 -0.67 0.79", "O -0.73 0.67 -0.79", "N 0.67 0.20 -0.59", "N 2.02 -1.55 0.73", "N -0.56 -1.59 0.74", "N 0.69 0.30 2.07", "Si 0.37 2.04 -0.72"]}, "Bader_charges_and_volumes_in_HSE06": "O -0.94 e and 12.7 Å³; B +2.26 e and 1.7 Å³; the perfect host's N -2.39 e and 15.7 Å³; the perfect host's Si +3.19 e and 3.2 Å³", "elastic_dipole_eV": {"HSE06": [-11.8, -5.8, -5.9, -1.2, 0.0, -2.5], "DD-r²SCAN": [-12.2, -5.7, -5.9, -1.1, 0.0, -2.6], "r²SCAN": [-11.6, -5.2, -5.5, -1.1, 0.0, -2.5]}, "relaxation_volume_Å3": {"HSE06": -4.9, "DD-r²SCAN": -4.8, "r²SCAN": -4.7}, "relaxation_volume_with_the_Fermi_level_at_the_conduction_band_Å3": {"HSE06": -7.2, "DD-r²SCAN": -7.0, "r²SCAN": -7.0}, "slopes_of_the_formation_energy": {"meV_per_%_of_biaxial_strain": {"(0 0 1)": {"HSE06": 152, "DD-r²SCAN": 156, "r²SCAN": 146}}, "meV_per_%_of_strain_under_uniaxial_stress": {"[1 0 0]": {"HSE06": 86, "DD-r²SCAN": 91, "r²SCAN": 88}, "[1 1 0]": {"HSE06": 53, "DD-r²SCAN": 54, "r²SCAN": 51}, "[0 1 0]": {"HSE06": -8, "DD-r²SCAN": -10, "r²SCAN": -12}}}}], "agreement_of_the_methods": "Each of the defect's volumes and slopes has 3 methods. Of the 6 that aren't close to zero, they agree on every sign, and their range is a median 5% of the largest size.", "series_in_HSE06": {"hydrostatic_pressure": {"volume_change_%": [-1.5, 0.0, 1.5], "pressure_GPa": [3.96, 0.0, -3.74], "band_gap_eV": [5.837, 5.784, 5.731], "charge_-1": {"change_in_formation_energy_meV": [-124, 0, 114], "mean_distance_from_O_to_its_1_nearest_N_Å": [1.484, 1.485, 1.485], "mean_distance_from_B_to_its_4_nearest_N_Å": [1.59, 1.599, 1.609]}}, "biaxial_strain_on_(0 0 1)": {"strain_%": [-2.0, -1.0, 0.0, 1.0, 2.0], "stress_GPa": [-12.24, -6.02, 0.0, 5.8, 11.34], "volume_change_per_unit_strain": 1.59, "band_gap_eV": [5.433, 5.61, 5.784, 5.918, 5.763], "rise_of_the_valence_top_beyond_its_mean_slope_meV": [2, 1, 0, 1, 4], "charge_-1": {"change_in_formation_energy_meV": [-337, -161, 0, 143, 263], "mean_distance_from_O_to_its_1_nearest_N_Å": [1.485, 1.485, 1.485, 1.484, 1.483], "mean_distance_from_B_to_its_4_nearest_N_Å": [1.582, 1.591, 1.599, 1.608, 1.617]}}, "uniaxial_stress_along_[1 0 0]_unless_another_is_named": {"strain_%": [-1.0, 0.0, 1.0], "stress_GPa": [-3.38, 0.0, 3.43], "volume_change_per_unit_strain": 0.46, "band_gap_eV": [5.732, 5.784, 5.831], "charge_-1": {"direction": ["[1 0 0]", null, "[0 1 0]"], "change_in_formation_energy_meV": [-87, 0, -12], "mean_distance_from_O_to_its_1_nearest_N_Å": [1.486, 1.485, 1.486], "mean_distance_from_B_to_its_4_nearest_N_Å": [1.597, 1.599, 1.602]}}}, "run_times": ["HSE06 relaxation and search for lower states of the perfect supercell, in the DFT code (168 atoms): 25 s on one H200.", "HSE06 relaxation and search for lower states, in the DFT code (169 atoms): 24 s on one H200.", "HSE06 relaxations and searches for lower states under strain of the perfect supercell, in the DFT code, 4 runs (168 atoms): 36 to 72 s each on one H200.", "HSE06 relaxations and searches for lower states under strain, in the DFT code (169 atoms): 138 s on one H200.", "DD-r²SCAN relaxation and search for lower states of the perfect supercell, in the DFT code (168 atoms): 33 s on one H100.", "DD-r²SCAN relaxation and search for lower states, in the DFT code (169 atoms): 30 s on one H200.", "r²SCAN relaxation and search for lower states of the perfect supercell, in the DFT code (168 atoms): 95 s on 8 vCPUs (AMD EPYC).", "r²SCAN relaxation and search for lower states, in the DFT code (169 atoms): 147 s on 8 vCPUs (Intel Xeon)."]}